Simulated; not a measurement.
{"material": "Fm-3m Al(100) on R-3m KNdS₂(10-14)", "family": "metals on semiconductors and insulators", "design": {"substrate": "KNdS2", "film": "Al", "fit": 1}, "method": "One abrupt interface between two stoichiometric slabs in vacuum, at 0 K, with the film strained to the substrate. Indices are on the axes of each space group's standard setting. Each crystal was relaxed beforehand in r²SCAN+rVV10 in VASP. The learned potential PET-MAD ranked its faces and endings, and with D3 chose the arrangement, and but for magnetic metals and some other magnets set the film's thinning and inner displacements and each slab's far face, which DFT holds as they are. r²SCAN+rVV10 in our DFT code (PAW, 480 eV, dipole correction) relaxed up to 6 Å on each side of the interface, and the same atoms of each slab alone, for up to three pairs of endings. The values are those of the pair with the highest work of separation less the cost of its two cuts, which is the potential's less what the bare slabs gain in DFT. Band edges are those of the unstrained bulk crystals in HSE06, plus any spin–orbit shift from r²SCAN in VASP, lined up by the atoms' potentials in each slab's middle, and followed to the interface along any field there.", "check_against_measurements": {"summary": "The barriers were compared with published measurements on 249 pairs, whatever face was measured and with a pair's two barriers related by its measured gap, and were 0.45 eV off for electrons and 0.53 for holes (root mean square), with the largest misses on wide gaps. Their differences between two substrates under one metal beat predicting none, though for electrons only narrowly without the gaps of over 5 eV, but those between two metals on one substrate didn't: they were 0.44 eV off against 0.38, though 70% of those measured at 0.2 eV or more had the right sign. The works were compared with those of 62 pairs, mostly from liquid drops on ceramics or glass and then raised by 28% (the median by which the solid metals' calculated surface energies exceed their liquids' measured surface tensions), and were 0.76 J/m² too high on average, most of all on nitrides, SiC and diamond, and their differences were worse than predicting none (1.04 against 0.54 J/m²). The dipole is unchecked. Where two metals' barriers were calculated to differ by 0.65 eV or more, the measured difference was typically a third of that, so a ranking of metals is the calculation's, and may not hold in real contacts. The 25 electron barriers that were calculated at 0.6 eV or less, with 1.5 eV or more for holes, were 0.5 eV too low on average. About a fifth of the library was added after this comparison: most of its magnets, ordered alloys and semimetals, every crystal of over 24 atoms, and those with Pr, Nd or a noble gas. Eleven electron barriers with those metals, seven of them Cr's, were then 0.77 eV off, or 0.43 without Cr on BN, which was 2.2 eV too low. Three more were stopped unfinished.", "properties": {"electron barrier": {"bar": "missed, with an error in a change of substrate of 0.63 eV, against a bar of 0.40 and 1.31 for predicting no change", "least_change_taken_as_resolved": "0.65 eV"}, "hole barrier": {"bar": "missed, with an error in a change of substrate of 0.80 eV, against a bar of 0.40 and 1.71 for predicting no change", "least_change_taken_as_resolved": "0.8 eV"}}, "failed": {"a barrier's change between two metals on one substrate": "an error of 0.44 eV, against a bar of 0.40 and 0.38 for predicting no change", "work of separation": "an error in a change of 1.04 J/m², against a bar of 0.45 and 0.54 for predicting no change"}}, "warnings": ["The 4f electrons of Nd are held in the core, as for a trivalent atom, by pslibrary's PAW files with an added f projector that was set by agreement with VASP.", "In real KNdS₂, 4f levels can lie inside this gap, which may then be narrower, and neither code has them.", "Nothing tests how far the two crystals would react in time, or whether this interface could be grown. Other faces, endings or oxygen contents can give very different values."], "caution": "Some of these results are doubtful; see the notes after them.", "substrate": {"formula": "KNdS2", "space_group": "R-3m", "lattice_lengths_A": [4.172, 4.172, 21.868], "face": "(10-14)", "cells_in_the_ending": 1, "outer_planes_before_relaxing": "KNdS, S at 0.3 Å", "on_the_relaxed_bare_face": "each element's outermost atom lies at a depth of 0.0 Å for K, 0.0 Å for S and 0.3 Å for Nd", "hse06_gap_eV": 3.07, "r2scan_rvv10_gap_without_spin_orbit_coupling_eV": 2.53, "spin_orbit_coupling_included": true, "bare_ionisation_energy_eV": 5.39, "bare_electron_affinity_eV": 2.31}, "film": {"formula": "Al", "space_group": "Fm-3m", "lattice_lengths_A": [3.978, 3.978, 3.978], "face": "(100)", "cells_in_the_ending": 1, "outer_planes_before_relaxing": "Al, Al at 2.0 Å", "note": "The lattice lengths are the unstrained crystal's, and the bare levels the strained film's.", "bare_work_function_eV": 4.37}, "fit": "9 cells of Al(100) on 2 of KNdS₂(10-14), with [01-1] along [1-210], in 72.9 Å² and 102 atoms; the film is strained by +3.5% and −1.1% in the plane and −1.1% along its normal", "values": {"electron_barrier_eV": 0.87, "hole_barrier_eV": 2.2, "work_of_separation_J_per_m2": 0.6, "shortest_distance_across_A": 2.4, "interface_dipole_eV": 1.19}, "standard_errors": {}, "definitions": {"electron_barrier_eV": "The substrate's conduction edge less the Fermi level.", "hole_barrier_eV": "The Fermi level less the substrate's valence edge.", "work_of_separation_J_per_m2": "The energy to part the interface into two relaxed slabs, with the film still strained.", "shortest_distance_across_A": "The shortest distance between an atom of the substrate and one of the film.", "interface_dipole_eV": "How far joining raises the film's levels against the substrate's, from where a common vacuum level puts them."}, "search": ["the learned potential PET-MAD, with D3's dispersion, relaxed 32 placings, and has a work of separation of 0.60 J/m² for this one", "KNdS₂ ends, before relaxing and in one cell of its face, in KNdS, S at 0.3 Å", "the potential has no spin, and was given La in place of Nd"], "other_endings": [], "bonding": "shortest distance across 2.40 Å (Al–S, the film's atom first); contacts within 1.17 times their covalent radii and 0.7 Å of both atoms' shortest: Al–S 2.7 per nm² at 2.40–2.42 Å, Al–Nd 4.1 per nm² at 3.36–3.53 Å, Al–K 4.1 per nm² at 3.39–3.62 Å", "structure": {"cell_A": [[8.344, 0.0, 0.0], [0.0, 8.737, 0.0], [0.0, 0.0, 43.2]], "symbols": "S K Nd S S K Nd S S K Nd S S K Nd S S K Nd S S K Nd S S K Nd S S K Nd S S K Nd S S K Nd S S K Nd S S K Nd S Al Al Al Al Al Al Al Al Al Al Al Al Al Al Al Al Al Al Al Al Al Al Al Al Al Al Al Al Al Al Al Al Al Al Al Al Al Al Al Al Al Al Al Al Al Al Al Al Al Al Al Al Al Al", "substrate_atoms": 48, "positions_from_the_learned_potential_A": [[0.0, 1.05, 7.34], [2.09, 7.38, 7.39], [2.09, 2.89, 7.59], [0.0, 4.92, 7.63], [2.09, 3.07, 10.4], [8.34, 0.68, 10.52], [8.34, 5.09, 10.5], [2.08, 7.04, 10.66], [0.0, 5.18, 13.44], [2.09, 2.76, 13.6], [2.09, 7.13, 13.6], [0.0, 0.34, 13.75], [2.09, 7.17, 16.45], [0.0, 4.75, 16.61], [0.0, 0.38, 16.61], [2.09, 2.33, 16.77], [0.01, 0.46, 19.53], [2.11, 6.82, 19.72], [2.09, 2.47, 19.67], [0.0, 4.47, 19.93], [2.07, 2.49, 22.52], [0.03, 0.08, 22.71], [0.0, 4.45, 22.89], [2.16, 6.42, 23.01], [4.17, 1.05, 7.34], [6.26, 7.38, 7.39], [6.26, 2.89, 7.59], [4.17, 4.92, 7.63], [6.26, 3.07, 10.4], [4.17, 0.68, 10.52], [4.17, 5.09, 10.5], [6.25, 7.04, 10.66], [4.17, 5.18, 13.44], [6.26, 2.76, 13.6], [6.26, 7.13, 13.6], [4.17, 0.34, 13.75], [6.26, 7.17, 16.45], [4.17, 4.75, 16.61], [4.17, 0.38, 16.61], [6.26, 2.33, 16.77], [4.18, 0.47, 19.52], [6.25, 6.82, 19.7], [6.28, 2.47, 19.68], [4.18, 4.43, 19.88], [6.3, 2.48, 22.52], [4.18, 0.11, 22.68], [4.18, 4.38, 22.84], [6.21, 6.44, 22.97], [7.02, 7.76, 35.86], [5.63, 0.48, 33.85], [7.03, 7.76, 31.86], [5.62, 0.47, 29.85], [6.98, 7.72, 27.89], [5.64, 0.46, 25.93], [1.46, 7.76, 35.86], [0.07, 0.48, 33.85], [1.46, 7.76, 31.86], [0.07, 0.47, 29.84], [1.48, 7.72, 27.88], [0.06, 0.47, 26.06], [4.24, 7.76, 35.86], [2.85, 0.48, 33.85], [4.25, 7.76, 31.86], [2.87, 0.47, 29.85], [4.23, 7.69, 27.79], [2.83, 0.47, 25.94], [7.02, 4.85, 35.86], [5.63, 6.31, 33.85], [7.03, 4.85, 31.86], [5.63, 6.31, 29.86], [6.99, 4.86, 27.89], [5.68, 6.34, 25.33], [1.46, 4.85, 35.86], [0.07, 6.31, 33.85], [1.46, 4.85, 31.86], [0.07, 6.3, 29.88], [1.49, 4.87, 27.88], [0.05, 6.28, 26.0], [4.24, 4.85, 35.86], [2.85, 6.31, 33.85], [4.25, 4.85, 31.86], [2.86, 6.31, 29.86], [4.24, 4.89, 27.82], [2.78, 6.34, 25.37], [7.02, 1.94, 35.86], [5.63, 3.4, 33.85], [7.03, 1.94, 31.86], [5.62, 3.41, 29.87], [6.99, 1.96, 27.91], [5.63, 3.47, 25.84], [1.46, 1.94, 35.86], [0.07, 3.4, 33.85], [1.46, 1.94, 31.86], [0.07, 3.41, 29.85], [1.49, 1.96, 27.92], [0.07, 3.36, 26.02], [4.24, 1.94, 35.86], [2.85, 3.4, 33.85], [4.25, 1.94, 31.86], [2.87, 3.41, 29.86], [4.24, 1.96, 27.86], [2.86, 3.46, 25.86]], "relaxed_positions_A": [[0.0, 1.05, 7.34], [2.09, 7.38, 7.39], [2.09, 2.89, 7.59], [0.0, 4.92, 7.63], [2.09, 3.07, 10.4], [8.34, 0.68, 10.52], [8.34, 5.09, 10.5], [2.08, 7.04, 10.66], [0.0, 5.18, 13.44], [2.09, 2.76, 13.6], [2.09, 7.13, 13.6], [0.0, 0.34, 13.75], [2.09, 7.17, 16.45], [0.0, 4.75, 16.61], [0.0, 0.38, 16.61], [2.09, 2.33, 16.77], [0.0, 0.45, 19.47], [2.11, 6.78, 19.68], [2.09, 2.42, 19.63], [0.01, 4.38, 19.88], [2.07, 2.41, 22.43], [0.01, 0.01, 22.66], [0.01, 4.32, 22.73], [2.16, 6.29, 22.95], [4.17, 1.05, 7.34], [6.26, 7.38, 7.39], [6.26, 2.89, 7.59], [4.17, 4.92, 7.63], [6.26, 3.07, 10.4], [4.17, 0.68, 10.52], [4.17, 5.09, 10.5], [6.25, 7.04, 10.66], [4.17, 5.18, 13.44], [6.26, 2.76, 13.6], [6.26, 7.13, 13.6], [4.17, 0.34, 13.75], [6.26, 7.17, 16.45], [4.17, 4.75, 16.61], [4.17, 0.38, 16.61], [6.26, 2.33, 16.77], [4.18, 0.46, 19.47], [6.25, 6.78, 19.67], [6.27, 2.41, 19.63], [4.18, 4.36, 19.86], [6.29, 2.41, 22.44], [4.18, 0.04, 22.62], [4.18, 4.26, 22.73], [6.21, 6.3, 22.9], [7.02, 7.76, 35.82], [5.63, 0.48, 33.81], [7.02, 7.76, 31.82], [5.61, 0.47, 29.81], [6.99, 7.75, 27.89], [5.64, 0.41, 25.91], [1.45, 7.76, 35.82], [0.06, 0.48, 33.81], [1.46, 7.76, 31.82], [0.07, 0.46, 29.8], [1.48, 7.75, 27.88], [0.07, 0.48, 26.01], [4.23, 7.76, 35.82], [2.84, 0.48, 33.81], [4.24, 7.76, 31.82], [2.87, 0.47, 29.8], [4.24, 7.73, 27.84], [2.83, 0.43, 25.92], [7.02, 4.85, 35.82], [5.63, 6.31, 33.81], [7.02, 4.85, 31.82], [5.62, 6.3, 29.79], [7.0, 4.85, 27.87], [5.68, 6.33, 25.25], [1.45, 4.85, 35.82], [0.06, 6.31, 33.81], [1.46, 4.85, 31.82], [0.07, 6.3, 29.8], [1.48, 4.86, 27.86], [0.04, 6.31, 25.99], [4.23, 4.85, 35.82], [2.84, 6.31, 33.81], [4.24, 4.85, 31.82], [2.86, 6.3, 29.79], [4.24, 4.87, 27.83], [2.77, 6.33, 25.3], [7.02, 1.93, 35.82], [5.63, 3.39, 33.81], [7.02, 1.94, 31.82], [5.61, 3.4, 29.8], [7.0, 1.95, 27.88], [5.62, 3.46, 25.85], [1.45, 1.93, 35.82], [0.06, 3.39, 33.81], [1.46, 1.94, 31.82], [0.07, 3.41, 29.8], [1.47, 1.95, 27.89], [0.06, 3.4, 25.96], [4.23, 1.93, 35.82], [2.84, 3.39, 33.81], [4.24, 1.94, 31.82], [2.87, 3.4, 29.8], [4.24, 1.94, 27.85], [2.86, 3.44, 25.86]], "largest_force_eV_per_A": 0.06}, "notes_on_the_results": {"known_limit": "Against measurements of liquid metals on crystals with a gap, this method's works of separation did worse than predicting no change. They are those of ideal, clean faces, and can be many times the measured ones, above all on diamond, SiC and nitrides. "}, "run_times": ["structure search with the learned potential PET-MAD and D3 (102 atoms): 114 s on 16 vCPUs (AMD EPYC).", "r²SCAN+rVV10 potentials and edges of a bulk crystal in our DFT code (4 atoms): 8 s on 16 vCPUs (Intel Xeon).", "HSE06 band edges of a bulk crystal in our DFT code (4 atoms): 13 s on 16 vCPUs (AMD EPYC).", "r²SCAN+rVV10 relaxation of a slab in our DFT code, 3 runs (48 to 102 atoms): 43 to 73 s each on 16 vCPUs (AMD EPYC, Intel Xeon).", "r²SCAN+rVV10 single point of a slab in our DFT code, 3 runs (48 to 102 atoms): 12 to 79 s each on 16 vCPUs (AMD EPYC)."]}